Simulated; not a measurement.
{"formula": "BeS", "space_group": "P6_3mc", "property": "surface energy and band edges", "of": {"face": "(1 1 -2 3)", "terminations": ["BeS, with BeS at 0.12 Å beneath it as cut", "BeS, with BeS at 0.12 Å beneath it as cut"]}, "method": {"name": "r²SCAN on a slab, with HSE06 for the band edges that are marked so", "program": "dft", "known_error": "We haven't tested such a face's values against measurement."}, "notes": ["The surface stress is rough: in our test on one face of a metal, it went from 0.8 to 1.9 N/m with the mesh and the thickness.", "The cut breaks 13.1 Be–S (2.11 Å) bonds per nm², for the two new faces together.", "The slab's two sides end in the same planes, but their atoms may lie differently, so its energy and stress are their means, and any pair of numbers has one for each.", "The slab is bare and stoichiometric. A learned potential (PET-OMat) chose its cut and starting positions, from which r²SCAN relaxed it, with its middle held. A reconstruction may have been missed.", "The remaining notes are on the crystal's structure and ground state.", "The gap in r²SCAN is typically 20 to 30% too narrow, by our tests."], "caution": "Some of these results are doubtful; see the notes after them.", "values": {"mean_surface_energy_J_per_m2": 1.03, "ionisation_energy_eV": null, "electron_affinity_eV": null, "mean_tensile_surface_stress_averaged_over_directions_N_per_m": 0.2, "outer_atoms_move_out_from_slab_middle_A": [{"Be": -0.72, "S": 0.11}, {"Be": -0.45, "S": -0.04}]}, "structure": {"cell": {"a": 3.442, "c": 39.393}, "sites": [["Be", "2a", 0, 0, 0], ["Be", "2a", 0, 0, 0.2141], ["Be", "2b", "1/3", "2/3", 0.0714], ["Be", "2b", "1/3", "2/3", 0.2855], ["Be", "2b", "1/3", "2/3", 0.4286], ["Be", "2b", "1/3", "2/3", 0.6428], ["Be", "2b", "1/3", "2/3", 0.857], ["S", "2a", 0, 0, 0.0535], ["S", "2a", 0, 0, 0.2677], ["S", "2b", "1/3", "2/3", 0.1249], ["S", "2b", "1/3", "2/3", 0.339], ["S", "2b", "1/3", "2/3", 0.4821], ["S", "2b", "1/3", "2/3", 0.6963], ["S", "2b", "1/3", "2/3", 0.9107]], "relaxed_in": "r²SCAN", "starting_structure": "a guess, made by putting other elements into another crystal's structure, and relaxing or resizing it with learned potentials", "slab": {"atoms": 252, "thickness_A": 15.4, "surface_cell": {"a": 5.96, "b": 39.84, "gamma": 85.7}}}, "ground_state": {"method": "r²SCAN", "program": "dft", "energy_above_hull_meV_per_atom": 0, "magnetic_order": "none"}, "notes_on_the_results": {"notes": ["Once relaxed, the slab seems to have an electric field inside, which tilts its levels from one face to the other. So its levels are unreliable, and aren't given as values.", "Relaxing forms new Be–S bonds of 2.19 Å in place of severed ones.", "It moves Be atoms by up to 1.3 Å, so the values are of a face that has rearranged, and may no longer end as it was cut.", "The slab has next to no gap, because its faces have states of their own or charge passes between them. Moments or a larger reconstruction could open a gap and lower the energy.", "Another cut of this face, which the learned potential puts about as low or lower, wasn't calculated to the end or failed a check."]}, "run_times": {"this_property": ["The learned potential PET-OMat, first guess at the structure, which DFT may not use (28 atoms): 14 s on 4 vCPUs (AMD EPYC).", "The learned potential PET-OMat, screening and relaxations of candidate slabs, 8 runs: from 7 s (at most 128 atoms) to 7.8 min (at most 200 atoms, 8 faces) on 16 vCPUs, summing to 19 min.", "r²SCAN relaxation in a fixed cell, 5 runs (cell with vacuum): from 57 s (168 atoms, 3 k-points, 4 steps) to 5.5 min (252 atoms, 7 k-points, 5 steps) on 16 vCPUs (AMD EPYC), summing to 14 min.", "r²SCAN single point, 20 runs: from 8 s (28 atoms, 56 k-points) to 16 min (252 atoms, 20 k-points, cell with vacuum) on 16 vCPUs (AMD EPYC), summing to 1.7 h.", "r²SCAN single point, 4 runs (28 atoms): from 32 s (56 k-points) to 45 s (100 k-points) on 4 vCPUs (AMD EPYC), summing to 2.4 min.", "r²SCAN single point with band energies, 2 runs (252 atoms, cell with vacuum): 6.3 min (4 k-points, bands at 13 k-points) and 15 min (20 k-points, bands at 14 k-points) on 16 vCPUs (AMD EPYC).", "r²SCAN single point with band energies (28 atoms, 36 k-points, bands at 1 k-point): 13 s on 4 vCPUs (AMD EPYC).", "HSE06 single point, 3 runs: from 22 s (28 atoms, 36 k-points) to 13 min (168 atoms, 4 k-points, cell with vacuum) on 16 vCPUs, summing to 20 min.", "Together these used 47 vCPU-hours.", "These runs were for 6 cuts of its faces together."]}}